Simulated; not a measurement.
{"formula": "Eu(NH3)2Br2", "space_group": "C2/m", "property": "Bader charges", "method": {"name": "r²SCAN+rVV10, with Bader's analysis of the density", "program": "our DFT code", "known_error": "In our tests on over 100 crystals, our DFT code's and VASP's mean charges of an element differed by 0.01 e in the median, and by about 0.3 e at most, in perchlorates, where our DFT code's match a calculation with all the electrons."}, "notes": ["A Bader charge is not an oxidation state: in a salt it's usually smaller, and in an alloy it also counts how the atoms share the space.", "Our own script averages the atoms' charges, and gives any maximum of the density on a bond between two like atoms of a non-metal or metalloid to those atoms.", "The remaining notes are on the crystal's structure and ground state.", "r²SCAN can make the volume of a compound of divalent Eu 5% too small.", "r²SCAN puts europium's filled 4f states too high, so the real gap may be much wider than r²SCAN's.", "r²SCAN+rVV10 can choose the wrong magnetic order, or give one to a crystal that really has none."], "caution": "The crystal's structure or ground state is in some doubt; see the notes after the results.", "values": {"mean_charges_e": {"Eu": 1.57, "N": -1.21, "H": 0.4, "Br": -0.77}, "mean_basin_volumes_Å3": {"Eu": 21.1, "N": 19.9, "H": 4.3, "Br": 44.4}}, "structure": {"cell": {"a": 13.477, "b": 4.442, "c": 6.116, "beta": 97.37}, "sites": [["Eu", "2a", 0, 0, 0], ["N", "4i", 0.1376, 0, 0.3461], ["H", "4i", 0.2066, 0, 0.2943], ["H", "8j", 0.1351, 0.1817, 0.447], ["Br", "4i", 0.3872, 0, 0.1916]], "relaxed_in": "r²SCAN+rVV10", "starting_structure": "a guess, made by putting other elements into another crystal's structure, and relaxing or resizing it with learned potentials"}, "ground_state": {"method": "r²SCAN+rVV10", "program": "our DFT code", "energy_above_hull_meV_per_atom": 0, "magnetic_order": "ferromagnetic", "kind_of_order_is_decided_in_this_method": false}, "notes_on_the_results": {"notes": ["The basins leave out 3% of the cell, where the density is under 0.001 electrons per bohr³.", "The remaining notes are on the crystal's structure and ground state.", "The magnetic order is undecided, since the lowest states are too close to rank with confidence.", "The gap depends on the order: in r²SCAN+rVV10 and on the same k-points, another state, with opposed spins and no net moment, has a gap that is 0.07 eV wider."]}, "run_times": {"this_property": ["Our DFT code, r²SCAN+rVV10 single point with Bader charges (11 atoms, 240 k-points, spin-polarised): 17 s on 16 vCPUs (AMD EPYC)."]}}